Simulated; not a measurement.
{"formula": "La2AsH3", "space_group": "C2/m", "property": "effective masses", "method": {"name": "r²SCAN without spin–orbit coupling or phonons, as the bare bands' conductivity masses, averaged over each edge's carriers at 300 K", "program": "The DFT code and BoltzTraP2 26.3.1", "known_error": "In our tests against HSE06 with spin–orbit coupling, r²SCAN's mean masses were 8% off for the electrons of 12 semiconductors and 13% off for the holes of nine, which were mostly too light."}, "notes": ["A carrier's mass is the harmonic mean over directions.", "The distance to the next band is the least at one k-point, among the states within 0.1 eV of the edge.", "Coordinates of k are in the reciprocal axes of the conventional cell.", "The remaining notes are on the crystal's structure and ground state.", "The gap in r²SCAN is typically 20 to 30% too narrow, by our tests."], "structure": {"cell": {"a": 15.403, "b": 4.034, "c": 7.387, "beta": 115.89}, "sites": [["La", "4i", 0.0255, 0, 0.2541], ["La", "4i", 0.2903, 0, 0.2912], ["As", "4i", 0.369, 0, 0.9573], ["H", "4i", 0.0956, 0, 0.6228], ["H", "4i", 0.1941, 0, 0.4807], ["H", "4i", 0.4353, 0, 0.581]], "relaxed_in": "r²SCAN", "starting_structure": "a guess, made by putting other elements into a known structure and scaling its cell"}, "values": {"electron_mass_mₑ": 0.45, "electron_masses_by_direction_mₑ": {"along b": 0.26, "at 30° from the normal to the ab plane": 0.4, "at 10° from [10−1]": 3.0}, "electron_density_of_states_mass_mₑ": 0.72, "effective_density_of_conduction_states_at_300_K_per_cm3": 1.5e+19, "conduction_bottom_at": "zone-boundary point k = (1, 0, −0.5)", "distance_to_the_next_conduction_band_eV": 0.45, "hole_mass_mₑ": 0.8, "hole_masses_by_direction_mₑ": {"at 4° from [10−1]": 0.44, "at 23° from the normal to the ab plane": 1.2, "along b": 1.5}, "hole_density_of_states_mass_mₑ": 1.3, "effective_density_of_valence_states_at_300_K_per_cm3": 3.8e+19, "valence_top_at": "near k = (0, 0.1, 0)", "distance_to_the_next_valence_band_eV": 0.08}, "ground_state": {"method": "r²SCAN", "program": "dft", "energy_above_hull_meV_per_atom": 57, "magnetic_order": "none"}, "notes_on_the_results": {"notes": ["The remaining notes are on the crystal's structure and ground state.", "The crystal lies 57 meV per atom above another structure of this formula, one from our own calculations in space group P-3m1."]}, "run_times": {"this_property": ["r²SCAN single point with band energies, 2 runs (12 atoms, 48 k-points): 11 s (bands at 1 k-point) and 12 s (bands at 72 k-points) on 4 vCPUs.", "r²SCAN single point with band energies, 4 runs (12 atoms, 48 k-points): from 6 s (bands at 258 k-points) to 15 s (bands at 278 k-points) on 16 vCPUs, summing to 46 s.", "BoltzTraP2, band interpolation and Boltzmann transport (12 atoms, 6 bands, 568 irreducible k-points): 6 s on 4 vCPUs (AMD EPYC).", "Together these used 14 vCPU-minutes."]}}